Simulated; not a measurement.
{"series": "Competing phases: perovskite SrTiO₃ with n times 1 Ba for Sr, with its cations in a quasi-random order, stress-free", "what_changes": "the share", "about": "These values are gathered from the members' own records, and the series may have further members that aren't given here. A pair of members is compared in the methods that have both. The methods disagree on it if two put it in opposite orders, each by more than any stated margin, and it's otherwise too close to tell if one is within that margin. Signs are counted likewise. A percentage is null where the mean size is within the margin. Agreement between methods doesn't show that they're right.", "quantities": [{"quantity": "its energy over the compounds into which it could split, in meV per formula unit", "methods_and_checks": ["DFT in VASP at 0 K, in small ordered cells, from structures that the learned potential PET-MAD proposed. Each functional has its own relaxations, but for HSE06, which is on the r²SCAN+rVV10 structures. For such cells it has no check against measurements. A doped cell is one arrangement in one shape of cell, either of which can decide the sign of a change."], "members": [{"member": "n = 1 in 8 formula units, Sr₇BaTi₈O₂₄", "r²SCAN+rVV10": 11.6, "PBEsol": 11.4, "LDA": 13.9, "HSE06": 10.4}, {"member": "n = 1 in 4 formula units, Sr₃BaTi₄O₁₂", "r²SCAN+rVV10": 23.3, "PBEsol": 20.2, "LDA": 23.9, "HSE06": 21.5}, {"member": "n = 2 in 8 formula units, Sr₆Ba₂Ti₈O₂₄", "note": "As the cell repeats, its added Ba atoms form endless rows of sites under 4 Å apart.", "r²SCAN+rVV10": 12.9, "PBEsol": 12.0, "LDA": 14.8, "HSE06": 13.2}, {"member": "n = 3 in 8 formula units, Sr₅Ba₃Ti₈O₂₄", "note": "As the cell repeats, its added Ba atoms form endless sheets of sites under 4 Å apart.", "r²SCAN+rVV10": 16.3, "PBEsol": 13.7, "LDA": 15.8, "HSE06": 17.2}, {"member": "n = 4 in 8 formula units, Sr₄Ba₄Ti₈O₂₄", "note": "As the cell repeats, its added Ba atoms form an endless network of sites under 4 Å apart.", "r²SCAN+rVV10": 21.4, "PBEsol": 16.9, "LDA": 18.9, "HSE06": 22.6}, {"member": "n = 5 in 8 formula units, Sr₃Ba₅Ti₈O₂₄", "note": "As the cell repeats, its remaining Sr atoms form endless sheets of sites under 4 Å apart.", "r²SCAN+rVV10": 17.3, "PBEsol": 13.4, "LDA": 14.8, "HSE06": 18.8}, {"member": "n = 6 in 8 formula units, Sr₂Ba₆Ti₈O₂₄", "note": "As the cell repeats, its remaining Sr atoms form endless rows of sites under 4 Å apart.", "r²SCAN+rVV10": 14.5, "PBEsol": 10.9, "LDA": 11.8, "HSE06": 16.1}, {"member": "n = 7 in 8 formula units, SrBa₇Ti₈O₂₄", "r²SCAN+rVV10": 11.2, "PBEsol": 8.6, "LDA": 9.2, "HSE06": 12.7}], "agreement": {"margin": 1.5, "all methods": {"on_each_member's_sign": {"agree": 8, "disagree": 0}, "on_each_pair's_order": {"agree": 17, "disagree": 3, "too_close_to_tell": 8}}, "PBEsol against r²SCAN+rVV10": {"on_each_member's_sign": {"agree": 8, "disagree": 0}, "on_each_pair's_order": {"agree": 22, "disagree": 0, "too_close_to_tell": 6}, "mean_difference": -2.68, "mean_absolute_difference_as_percent_of_the_mean_size": 16.7, "mean_absolute_difference_in_changes_between_members_as_percent_of_their_mean_size": 32.7}, "LDA against r²SCAN+rVV10": {"on_each_member's_sign": {"agree": 8, "disagree": 0}, "on_each_pair's_order": {"agree": 20, "disagree": 2, "too_close_to_tell": 6}, "mean_difference": -0.675, "mean_absolute_difference_as_percent_of_the_mean_size": 11.7, "mean_absolute_difference_in_changes_between_members_as_percent_of_their_mean_size": 45.6}, "HSE06 against r²SCAN+rVV10": {"on_each_member's_sign": {"agree": 8, "disagree": 0}, "on_each_pair's_order": {"agree": 22, "disagree": 0, "too_close_to_tell": 6}, "mean_difference": 0.5, "mean_absolute_difference_as_percent_of_the_mean_size": 7.8, "mean_absolute_difference_in_changes_between_members_as_percent_of_their_mean_size": 27.7}}}]}